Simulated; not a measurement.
{"series": "Paramagnetic pairs with Cd on a site of In in zinc-blende InP, at the charge -1", "what_changes": "its partner (a small v is a vacancy)", "about": "These values are gathered from the members' own records, and the series may have further members that aren't given here. A pair of members is compared in the methods that have both. The methods disagree on it if two put it in opposite orders, each by more than any stated margin, and it's otherwise too close to tell if one is within that margin. Signs are counted likewise. A percentage is null where the mean size is within the margin. Agreement between methods doesn't show that they're right.", "quantities": [{"quantity": "the principal hyperfine coupling of ¹¹⁵In, for the shell and along the axis where it's largest in HSE06, in MHz", "methods_and_checks": ["These are calculated by DFT in VASP, in HSE06, a dielectric-dependent PBE0, r²SCAN and PBEsol, all at HSE06's static structure, with no spin–orbit coupling. Even in the hybrids, a small isotropic part can be off by tens of per cent or more for that reason, as each record's tests on radicals show. Each cell has one k-point. For the same spin density a coupling goes as 1/S. Against measured couplings, HSE06's median error in size was 7% for nuclei other than transition-metal guests' own, which passed our check, and 39% for those, which missed it: d³ and d⁵ ions were too small, and the d⁷ and d⁸ ions of Co, Ni and Cu too large."], "members": [{"member": "C_P, S = 1/2", "HSE06": -188.0, "DD-PBE0": -159.0, "r²SCAN": -159.0, "PBEsol": -133.0}, {"member": "Cd_In, S = 1/2", "note": "its spin is spread widely", "HSE06": -82.3, "DD-PBE0": -62.2, "r²SCAN": -63.6, "PBEsol": -43.0}, {"member": "Mg_In, S = 1/2", "note": "its spin is spread widely", "HSE06": -77.6, "DD-PBE0": -56.1, "r²SCAN": -58.0, "PBEsol": -37.4}], "agreement": {"margin": 1.0, "all methods": {"on_each_member's_sign": {"agree": 3, "disagree": 0}, "on_each_pair's_order": {"agree": 3, "disagree": 0}}, "DD-PBE0 against HSE06": {"on_each_member's_sign": {"agree": 3, "disagree": 0}, "on_each_pair's_order": {"agree": 3, "disagree": 0}, "mean_difference": 23.5, "mean_absolute_difference_as_percent_of_the_mean_size": 20.3, "mean_absolute_difference_in_changes_between_members_as_percent_of_their_mean_size": 8.1}, "r²SCAN against HSE06": {"on_each_member's_sign": {"agree": 3, "disagree": 0}, "on_each_pair's_order": {"agree": 3, "disagree": 0}, "mean_difference": 22.4, "mean_absolute_difference_as_percent_of_the_mean_size": 19.3, "mean_absolute_difference_in_changes_between_members_as_percent_of_their_mean_size": 9.3}, "PBEsol against HSE06": {"on_each_member's_sign": {"agree": 3, "disagree": 0}, "on_each_pair's_order": {"agree": 3, "disagree": 0}, "mean_difference": 44.8, "mean_absolute_difference_as_percent_of_the_mean_size": 38.7, "mean_absolute_difference_in_changes_between_members_as_percent_of_their_mean_size": 14.2}}}, {"quantity": "the principal hyperfine coupling of ³¹P, for the shell and along the axis where it's largest in HSE06, in MHz", "methods_and_checks": ["These are calculated by DFT in VASP, in HSE06, a dielectric-dependent PBE0, r²SCAN and PBEsol, all at HSE06's static structure, with no spin–orbit coupling. Even in the hybrids, a small isotropic part can be off by tens of per cent or more for that reason, as each record's tests on radicals show. Each cell has one k-point. For the same spin density a coupling goes as 1/S. Against measured couplings, HSE06's median error in size was 7% for nuclei other than transition-metal guests' own, which passed our check, and 39% for those, which missed it: d³ and d⁵ ions were too small, and the d⁷ and d⁸ ions of Co, Ni and Cu too large."], "members": [{"member": "C_P, S = 1/2", "HSE06": 72.2, "DD-PBE0": 71.0, "r²SCAN": 78.8, "PBEsol": 72.6}, {"member": "Cd_In, S = 1/2", "note": "its spin is spread widely. In PBEsol this coupling differs between the one k-point and a mesh by 16% of the larger.", "HSE06": 277.0, "DD-PBE0": 206.0, "r²SCAN": 242.0, "PBEsol": 160.0}, {"member": "Mg_In, S = 1/2", "note": "its spin is spread widely. In PBEsol this coupling differs between the one k-point and a mesh by 20% of the larger.", "HSE06": 225.0, "DD-PBE0": 158.0, "r²SCAN": 183.0, "PBEsol": 121.0}], "agreement": {"margin": 1.0, "all methods": {"on_each_member's_sign": {"agree": 3, "disagree": 0}, "on_each_pair's_order": {"agree": 3, "disagree": 0}}, "DD-PBE0 against HSE06": {"on_each_member's_sign": {"agree": 3, "disagree": 0}, "on_each_pair's_order": {"agree": 3, "disagree": 0}, "mean_difference": -46.4, "mean_absolute_difference_as_percent_of_the_mean_size": 24.2, "mean_absolute_difference_in_changes_between_members_as_percent_of_their_mean_size": 34.1}, "r²SCAN against HSE06": {"on_each_member's_sign": {"agree": 3, "disagree": 0}, "on_each_pair's_order": {"agree": 3, "disagree": 0}, "mean_difference": -23.5, "mean_absolute_difference_as_percent_of_the_mean_size": 14.6, "mean_absolute_difference_in_changes_between_members_as_percent_of_their_mean_size": 23.7}, "PBEsol against HSE06": {"on_each_member's_sign": {"agree": 3, "disagree": 0}, "on_each_pair's_order": {"agree": 3, "disagree": 0}, "mean_difference": -73.5, "mean_absolute_difference_as_percent_of_the_mean_size": 38.6, "mean_absolute_difference_in_changes_between_members_as_percent_of_their_mean_size": 57.3}}}]}